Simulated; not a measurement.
{"series": "Core-level shifts of the host's atoms around a guest on a site of C next to vanadium (V, which isn't a vacancy) on a site of Si in 4H-SiC", "what_changes": "the guest and the charge, and with them at times the shape or the kind of site", "about": "These values are gathered from the members' own records, and the series may have further members that aren't given here. A pair of members is compared in the methods that have both. The methods disagree on it if two put it in opposite orders, each by more than any stated margin, and it's otherwise too close to tell if one is within that margin. Signs are counted likewise. A percentage is null where the mean size is within the margin. Agreement between methods doesn't show that they're right.", "quantities": [{"quantity": "the C 1s shift of any C that is bonded to H, or else of the defect's own C, or else of the one whose bonds it changes most, or if our count of bonds finds none, of the one within 5.5 Å that has the largest initial-state shift, against its own site in the perfect crystal (or, if it's on none, the mean of the sites), in eV", "methods_and_checks": ["Each is a ΔSCF shift in VASP, with a whole core hole, on r²SCAN's structure in a cell of 160 sites, and is positive for a higher binding energy. A small v is a vacancy. This method missed its lab check: r²SCAN's shifts of hosts' atoms were a mean 56% off those measured for the same bonds at surfaces, at interfaces and in films, mostly too large at charged defects and too small at neutral ones, and its shifts of guests were 89% off. That of Si–H in silicon had the wrong sign, and no metal's line was checked."], "members": [{"member": "B_C–V_Si(0)", "note": "The C is on or near a site of its own, 1.9 Å from the nearest part of the defect, and has 3 Si at 1.88 to 1.89 Å and 1 V at 1.94 Å. The site of C that holds B is of kind 2 of 2, which has 4 Si at 1.89 Å in the perfect crystal. The site of Si that holds V is of kind 1 of 2, which has 4 C at 1.88 to 1.89 Å in the perfect crystal.", "r²SCAN": -0.2, "HSE06": -0.16, "PBEsol": -0.2}, {"member": "P_C–V_Si(+2)", "note": "The C is on or near a site of its own, 1.9 Å from the nearest part of the defect, and has 3 Si at 1.89 to 1.92 Å and 1 V at 1.90 Å. The site of C that holds P is of kind 2 of 2, which has 4 Si at 1.89 Å in the perfect crystal. The site of Si that holds V is of kind 1 of 2, which has 4 C at 1.88 to 1.89 Å in the perfect crystal.", "r²SCAN": 0.76, "HSE06": 0.85, "PBEsol": 0.73}, {"member": "S_C–V_Si(+3)", "note": "The C is on or near a site of its own, 1.9 Å from the nearest part of the defect, and has 3 Si at 1.89 to 1.92 Å and 1 V at 1.90 Å. The site of C that holds S is of kind 2 of 2, which has 4 Si at 1.89 Å in the perfect crystal. The site of Si that holds V is of kind 1 of 2, which has 4 C at 1.88 to 1.89 Å in the perfect crystal.", "r²SCAN": 1.19, "HSE06": 1.27, "PBEsol": 1.14}], "agreement": {"margin": 0.1, "all methods": {"on_each_member's_sign": {"agree": 3, "disagree": 0}, "on_each_pair's_order": {"agree": 3, "disagree": 0}}, "HSE06 against r²SCAN": {"on_each_member's_sign": {"agree": 3, "disagree": 0}, "on_each_pair's_order": {"agree": 3, "disagree": 0}, "mean_difference": 0.07, "mean_absolute_difference_as_percent_of_the_mean_size": 9.8, "mean_absolute_difference_in_changes_between_members_as_percent_of_their_mean_size": 3.6}, "PBEsol against r²SCAN": {"on_each_member's_sign": {"agree": 3, "disagree": 0}, "on_each_pair's_order": {"agree": 3, "disagree": 0}, "mean_difference": -0.0267, "mean_absolute_difference_as_percent_of_the_mean_size": 3.7, "mean_absolute_difference_in_changes_between_members_as_percent_of_their_mean_size": 3.6}}}]}